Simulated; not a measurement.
{"property": "binding of a point defect to a dislocation", "host": "Cu", "host_structure": "fcc", "dislocation": "1/2⟨110⟩ edge dislocation", "burgers_vector": "1/2⟨110⟩, 2.52 Å long", "line": "⟨112⟩", "glide_plane": "{111}", "defect": "Nb in place of Cu", "series": ["Substitutes for Cu, and its vacancy, at the 1/2⟨110⟩ edge dislocation in Cu, by defect", "Nb in place of Cu at the dislocations of Cu, by dislocation", "Substitutional Nb at the 1/2⟨110⟩ edge dislocation in fcc elements, by host"], "definition": "The defect's energy in the perfect crystal less that at its best place found at the core, each over the same cell without it, so that a positive value means attraction. The defect is defined by the atoms added and removed, and may take any shape.", "cell": "A periodic cell of 744 atoms, 8.7 Å long along the line, has two straight dislocations of opposite sign. Each lies 22 Å from the nearest other, and the cell was strained to cancel its mean normal stresses across the line, which leaves shear stresses of up to 0.7 GPa. Like dislocations repeat every 39 Å on a glide plane, which makes a split or spread core narrower than a lone one. One dislocation takes the defect.", "method": "Plane-wave PAW DFT in our DFT code, at 0 K, with no vibrations or spin–orbit coupling. Every run has a cutoff of 330 eV (the middle of its fade, and below the program's default for many elements), with our DFT code's larger frozen core for Cu, and Gaussian smearing of 0.25 eV. PBEsol relaxed the structures, at its own lattice. The values in r²SCAN and RPBE are single points on those, scaled to each one's own volume. Each supercell's energy follows our DFT code's search for lower electronic states, magnetic ones included. The reference is a perfect supercell of 288 atoms with the same length along the line. Forces are under 0.02 eV/Å, with the atoms over 10 Å across the line from the defect held, on a 1×1×2 k-mesh that is shifted by a quarter step. Half-shifted meshes of 2×2×7 and 3×3×7 in the two cells, run from the same moments with no new search, change PBEsol's binding by -0.04 eV, which is added to each method's value. They also decide between places within 0.08 eV.", "search": "At the core the learned potential PET-MAD made 47 relaxations, from unlike sites and from random leaps. DFT relaxed 5 structures: the lowest of those and some sites picked for their strain or bonding. The perfect crystal was searched likewise, with 1 in DFT.", "known_errors": "This kind of calculation narrowly missed its check against measurements. r²SCAN gave 9 of 13 bindings within a factor of 1.5 (median error 18%), while H in Al, N in Fe, O in Ta and Ag in Al were 36 to 70% too weak. Differences between like cases had 13 of 16 signs right, but a median error of 53%, where 50% was allowed. That covers only the hosts Al, Fe, Ni, Cu, Ag, Ta and W. In a test with embedded-atom potentials, this cell bound a vacancy 16% more strongly in Al and 26% more strongly in Cu than a cell over twice as wide. In 5 DFT repeats, a line at least half as long again changed the binding by 0.015 eV (3%) on average. In 11 random cases, a search twice as wide and from another seed changed none by over 0.03 eV (3%). On nine bindings in Al, Cu, Mo and W, eight of them in smaller cells, r²SCAN in VASP differed by 0.012 eV (2%) on average, and by at most 0.035 eV (9%). On 27 in Al, Nb and Ta it differed by 0.029 eV (4%) on average, and most for Fe, whose moments differed too: by 0.12 eV (14%) in Ta, and by 0.23 eV in Nb, where our DFT code found no binding. In 58 tests of r²SCAN, PBEsol and RPBE on small cells, these settings gave forces within 0.5% of those at 600 eV with the default cores.", "binding_energy_eV": {"PBEsol": 0.34, "r²SCAN": 0.35, "RPBE": 0.23}, "agreement": "All find attraction. They span 0.12 eV, or 39% of their mean size.", "by_place": {"about": "PBEsol's binding at each unlike place that it relaxed, on the relaxations' mesh, plus the finer meshes' change of the best place's binding. So the other rows can be 0.1 eV off.", "columns": ["x from the core's middle (Å)", "y", "the clean site's volume (% over the crystal's)", "nearest atoms", "binding (eV)"], "rows": [[4.1, 1.3, 5.9, "13 Cu at 2.53–2.92 Å", 0.34], [-4.0, 3.3, 3.7, "12 Cu at 2.56–2.71 Å", 0.29], [15.9, -0.4, 0.0, "12 Cu at 2.58–2.59 Å", 0.01, "between the dislocations"], [-4.8, -2.8, -2.6, "12 Cu at 2.52–2.61 Å", -0.21], [4.8, -0.7, -2.5, "13 Cu at 2.48–3.09 Å", -0.26]]}, "structures_in_PBEsol": {"about": "Of the main states. Atoms are given in Å from the guest, with z along the line, and at the core y normal to {111}. The crystal's nearest neighbours are 2.52 Å apart. A Löwdin charge depends on its basis, and suits only a comparison of the two places.", "clean_core": {"atoms_unlike_the_crystal's_by_common_neighbour_analysis_in_4.36_ang_of_line": {"bcc": 2, "hcp": 10, "other": 8}}, "at_the_core": {"ang_from_the_core's_middle": 4.3, "side": "away from the extra half-plane (stretched)", "clean_site's_Voronoi_volume_percent_over_the_crystal's": 5.9, "nearest_atoms": "13 Cu at 2.53–2.92 Å", "ang_off_its_site": 0.04, "host_atoms_that_moved_over_0.3_bonds": 0, "Lowdin_charge_e": -0.47, "moment_added_to_the_cell_muB": 0.0, "atoms": ["Nb 0.00 0.00 0.00", "Cu -0.52 -2.19 -1.16", "Cu 0.72 -2.16 1.17", "Cu 1.32 2.13 0.61", "Cu 1.42 0.04 2.17", "Cu -1.38 0.00 -2.21", "Cu -1.44 2.08 0.64", "Cu -0.06 2.07 -1.61", "Cu 1.39 0.06 -2.29", "Cu -1.44 0.02 2.27", "Cu 2.74 0.12 -0.09", "Cu -2.76 0.03 0.07", "Cu -1.67 -2.07 0.98", "Cu 1.87 -2.01 -0.98", "Cu -0.04 2.02 2.75", "Cu -2.71 2.01 -1.56", "Cu 2.59 2.13 -1.61", "Cu -2.88 -2.05 -1.25"]}, "in_the_perfect_crystal": {"nearest_atoms": "12 Cu at 2.58–2.59 Å", "ang_off_its_site": 0.0, "host_atoms_that_moved_over_0.3_bonds": 0, "Lowdin_charge_e": -0.52, "moment_added_to_the_cell_muB": 0.0, "atoms": ["Nb 0.00 0.00 0.00", "Cu 1.29 0.00 -2.23", "Cu -1.29 0.00 2.23", "Cu 1.30 0.00 2.24", "Cu -1.30 0.00 -2.24", "Cu 0.00 2.11 -1.49", "Cu 0.00 -2.11 1.49", "Cu 2.59 0.00 0.00", "Cu -1.29 2.11 0.74", "Cu 1.29 -2.11 -0.74", "Cu -2.59 0.00 0.00", "Cu 1.29 2.12 0.74", "Cu -1.29 -2.12 -0.74", "Cu 0.00 -2.06 -2.89", "Cu 0.00 2.06 2.89", "Cu -2.52 -2.05 1.45", "Cu 2.52 2.06 -1.45", "Cu 2.52 -2.05 1.45", "Cu -2.52 2.06 -1.46"]}}, "run_times": ["PBEsol relaxation of the host alone in the dipole's cell, with a search for lower electronic states, in our DFT code (744 atoms): 177 s on one H200.", "a search of a defect's sites and shapes, with the learned potential PET-MAD, 2 runs (288 to 744 atoms): 146 to 162 s each on 16 vCPUs (AMD EPYC, Intel Xeon).", "PBEsol relaxation of the defect in the dipole's cell, with a search for lower electronic states, in our DFT code, 4 runs (744 atoms): 194 to 207 s each on one H100.", "PBEsol relaxation of the defect in the dipole's cell, with a search for lower electronic states, in our DFT code (744 atoms): 183 s on one H200.", "PBEsol single point of the host alone in the dipole's cell, on a finer mesh, in our DFT code (744 atoms): 81 s on one H200.", "PBEsol single point of the defect in the dipole's cell, on a finer mesh, in our DFT code (744 atoms): 100 s on one H200.", "PBEsol single point of the defect in the dipole's cell, on a finer mesh, in our DFT code (744 atoms): 136 s on one H100.", "r²SCAN single point of the defect in the dipole's cell, with a search for lower electronic states, in our DFT code (744 atoms): 330 s on one H100.", "r²SCAN single point of the host alone in the dipole's cell, with a search for lower electronic states, in our DFT code (744 atoms): 252 s on one H200.", "RPBE single point of the defect in the dipole's cell, with a search for lower electronic states, in our DFT code (744 atoms): 207 s on one H100.", "RPBE single point of the host alone in the dipole's cell, with a search for lower electronic states, in our DFT code (744 atoms): 149 s on one H200.", "PBEsol relaxation of the host alone in the perfect supercell, with a search for lower electronic states, in our DFT code (288 atoms): 675 s on 16 vCPUs (AMD EPYC).", "PBEsol relaxation of the defect in the perfect supercell, with a search for lower electronic states, in our DFT code (288 atoms): 1,262 s on 16 vCPUs (AMD EPYC).", "PBEsol single point of the host alone in the perfect supercell, on a finer mesh, in our DFT code (288 atoms): 26 s on one H200.", "PBEsol single point of the defect in the perfect supercell, on a finer mesh, in our DFT code (288 atoms): 30 s on one H200.", "r²SCAN single point of the defect in the perfect supercell, with a search for lower electronic states, in our DFT code (288 atoms): 2,431 s on 16 vCPUs (AMD EPYC).", "r²SCAN single point of the host alone in the perfect supercell, with a search for lower electronic states, in our DFT code (288 atoms): 1,146 s on 16 vCPUs (AMD EPYC).", "RPBE single point of the defect in the perfect supercell, with a search for lower electronic states, in our DFT code (288 atoms): 910 s on 16 vCPUs (Intel Xeon).", "RPBE single point of the host alone in the perfect supercell, with a search for lower electronic states, in our DFT code (288 atoms): 707 s on 16 vCPUs (AMD EPYC)."]}